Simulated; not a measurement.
{"formula": "AcOsAl4Si2", "space_group": "P4/mmm", "property": "plasma frequency and Fermi velocity", "method": {"name": "r²SCAN", "program": "The DFT code and BoltzTraP2 26.3.1", "known_error": "In our tests on 28 metals, its plasma frequencies missed the measured ones by 13% in the median and were mostly too high, most of all in the magnets Fe and FeSn, at 1.7 and 2.6 times the measured."}, "notes": ["BoltzTraP2 interpolated the bands from 324 irreducible k-points. The sums over the Fermi surface are at 300 K, without spin–orbit coupling. The plasma frequency is Drude's, unscreened. All electrons are taken to have one mean free path λ, which isn't calculated. Correlations that make electrons heavier are left out."], "values": {"plasma_frequency_eV": 3.51, "rms_fermi_velocity_1e5_m_per_s": 5.18, "resistivity_times_mean_free_path_1e-16_ohm_m2": 22.2, "lowest_plasma_frequency_eV": 2.8, "highest_plasma_frequency_eV": 3.82, "resistivity_times_mean_free_path_along_best_axis_1e-16_ohm_m2": 19.0, "resistivity_times_mean_free_path_along_worst_axis_1e-16_ohm_m2": 34.0}, "structure": {"cell": {"a": 4.28, "c": 8.295}, "sites": [["Ac", "1a", 0, 0, 0], ["Os", "1b", 0, 0, 0.5], ["Al", "4i", 0, 0.5, 0.3384], ["Si", "2h", 0.5, 0.5, 0.1433]], "relaxed_in": "r²SCAN", "starting_structure": "a guess, made by putting other elements into another crystal's structure, and relaxing or resizing it with learned potentials"}, "ground_state": {"method": "r²SCAN", "program": "dft", "energy_above_hull_meV_per_atom": 6, "magnetic_order": "none"}, "notes_on_the_results": {"notes": ["The plasma frequency is 3.82 eV in the ab plane and 2.80 along c, with a root mean square of 3.51. On their own k-mesh, these sums have 0.33 states per eV and atom at the Fermi level.", "The resistivity times λ is 19.0 × 10⁻¹⁶ Ω m² in the ab plane and 34.0 along c, with a harmonic mean of 22.2."]}, "run_times": {"this_property": ["r²SCAN single point with band energies, 2 runs (8 atoms, 294 k-points): 6 s (bands at 60 k-points) and 8 s (bands at 140 k-points) on 4 vCPUs (AMD EPYC).", "r²SCAN single point with band energies, 3 runs (8 atoms, 294 k-points): from 8 s (bands at 324 k-points) to 9 s (bands at 320 k-points) on 16 vCPUs (Intel Xeon), summing to 25 s.", "BoltzTraP2, band interpolation and Boltzmann transport, 3 runs (8 atoms, 4 bands): from 6 s (60 irreducible k-points) to 8 s (140 irreducible k-points) on 4 vCPUs (AMD EPYC), summing to 21 s.", "Together these used 9.0 vCPU-minutes."]}}